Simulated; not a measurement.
{"property": "how strain changes a point defect's energies", "host": "zinc-blende GaAs", "formula": "GaAs", "defect": "Be on a site of Ga paired with a vacancy of As", "symbol": "Be_Ga–v_As", "method": "Plane-wave PAW DFT, in a supercell of 256 sites with one k-point away from Γ, Gaussian smearing of 0.01 eV and no symmetry, at 0 K and without vibrations, dispersion or spin–orbit coupling. Each charge starts from its own lowest site, structure and spin, which a search of many sites, rebonded shapes and random moves had found in r²SCAN and HSE06, without strain and with an older build. Other low shapes or spins were tried again here, and any that came lower was taken. HSE06 relaxed the atoms to 0.005 eV/Å without strain, and to 0.01 at each strain of the series. DD-r²SCAN and r²SCAN each moved the atoms again, without strain. Each method has its own lattice and elastic constants, and its cutoff's middle is 390 eV in HSE06, 450 eV in DD-r²SCAN and 450 eV in r²SCAN. DD-r²SCAN is a dielectric-dependent global hybrid on r²SCAN, whose 8.6% of exact exchange is the inverse of r²SCAN's optical permittivity. G₀W₀ gives only the slope of the host's gap, on r²SCAN's orbitals and lattice and among 6×6×6 k-points, and warned that its gap or screening isn't converged. Each relaxed cell was searched for lower electronic states. A strained one starts from the unstrained structure and magnetic order, so another form may come lower under strain. Dipoles come from the stress less the perfect supercell's, averaged over the defect's own symmetry. Charged formation energies have Kumagai and Oba's correction, with r²SCAN's static permittivity and its slope in the strain. Their dipoles take the band edge's own slope, in place of the program's estimated offset.", "known_error": "Against measurements, and as a share of their mean size, HSE06 missed the volumes of 12 dopants in Si, Ge, GaAs and diamond by 20% on average, the pressure shifts of 16 levels in Si, Ge, GaAs and InP by 19%, and the traceless dipoles of 6 defects in Si and diamond by 26%, with every clear sign right. Most of those levels' shifts are largely the band's own. No other host was checked, and so no oxide or nitride.", "definitions": "Strain and stress are positive in tension. The conventional cell's a lies along x and its b in the plane of x and y, and tensors are listed as xx, yy, zz, yz, xz and xy. The elastic dipole is minus the formation energy's slope in the strain, with the atoms' chemical potentials fixed. The relaxation volume is that energy's slope in the pressure, where 1 Å³ is 6.24 meV/GPa. It's the crystal's change of volume at a fixed number of sites. An atom's listed neighbours are only its nearest, and may leave out bonds that are over about a tenth longer. So these volumes and the series leave out the new site that a vacancy's atom may take elsewhere, which its formation volume and enthalpy would include. A charged defect's values depend on where its electrons go, and have the Fermi level tied to the valence band's top unless they name the conduction band. Where a strain splits either edge, dipoles and slopes take its mean, while the series takes the highest valence state and the lowest conduction one. Under biaxial strain the crystal is a film on the named plane with a free face, and under uniaxial stress a bar along the named direction with free sides, both by linear elasticity. Slopes are for the printed orientation under each equivalent plane or direction. The series takes at each sign the one that lowers the energy most, as if the defect could turn. Each charge is oriented and turned by itself, so the difference of two charges' printed slopes needn't be a level's.", "notes": ["By the search it can also take the charge -2, at which it wasn't strained."], "host_crystal": {"space_group": "F-43m", "a_b_c_Å": {"HSE06": [5.684, 5.684, 5.684], "DD-r²SCAN": [5.658, 5.658, 5.658], "r²SCAN": [5.668, 5.668, 5.668]}, "volume_per_atom_Å3": {"HSE06": 22.95, "DD-r²SCAN": 22.64, "r²SCAN": 22.76}, "bulk_modulus_GPa": {"HSE06": 72, "DD-r²SCAN": 75, "r²SCAN": 72}, "elastic_constants_in_HSE06_GPa": {"C11": 117, "C12": 50, "C44": 60}, "band_gap_eV": {"HSE06": 1.28, "DD-r²SCAN": 1.4, "r²SCAN": 0.96}, "gap_under_pressure_meV_per_GPa": {"HSE06": 117.0, "DD-r²SCAN": 113.9, "r²SCAN": 110.7, "G₀W₀": 123.9}, "dipole_to_add_per_unit_charge_for_the_conduction_band_in_HSE06_eV": [8.4, 8.4, 8.4, 0.0, 0.0, 0.0]}, "states": [{"charge": 2, "net_spin_μB": 0, "structure_in_HSE06": {"point_group_within_0.04_Å": "3m", "in_words": "One Be has 3 As at 2.21 Å, and lies 0.57 Å from a site of Ga, which in the perfect crystal has 4 neighbours at a mean 2.46 Å. A site of As, which in the perfect crystal has 4 neighbours at a mean 2.46 Å, is empty, with 3 Ga at 3.01 Å and 1 Be at 3.04 Å from its middle. The host's other largest moves are Ga by 0.55 Å, Ga by 0.55 Å and Ga by 0.55 Å.", "nearest_atoms_Å": ["Be 0.88 0.88 0.88", "As 1.90 1.90 -0.79", "As 1.90 -0.79 1.90", "As -0.79 1.90 1.90", "Ga 0.87 -2.61 -2.61", "Ga -2.61 0.87 -2.61", "Ga -2.61 -2.61 0.87"]}, "Bader_charges_and_volumes_in_HSE06": "Be +1.56 e and 3.5 Å³; the perfect host's As -0.82 e and 29.4 Å³; the perfect host's Ga +0.82 e and 16.5 Å³", "elastic_dipole_eV": {"HSE06": [5.0, 5.0, 5.0, 0.4, 0.4, 0.4], "DD-r²SCAN": [4.9, 4.9, 4.9, 0.4, 0.4, 0.4], "r²SCAN": [4.9, 4.9, 4.9, 0.4, 0.4, 0.4]}, "relaxation_volume_Å3": {"HSE06": 11.2, "DD-r²SCAN": 10.6, "r²SCAN": 10.8}, "relaxation_volume_with_the_Fermi_level_at_the_conduction_band_Å3": {"HSE06": 48.7, "DD-r²SCAN": 47.1, "r²SCAN": 46.2}, "slopes_of_the_formation_energy": {"meV_per_%_of_biaxial_strain": {"(0 0 1), (0 1 0), (1 0 0)": {"HSE06": -58, "DD-r²SCAN": -57, "r²SCAN": -56}}, "meV_per_%_of_strain_under_uniaxial_stress": {"[1 1 0], [0 1 1], [1 0 1]": {"HSE06": -33, "DD-r²SCAN": -32, "r²SCAN": -32}, "[1 -1 0], [1 0 -1], [0 1 -1]": {"HSE06": -24, "DD-r²SCAN": -24, "r²SCAN": -23}}}}, {"charge": 0, "net_spin_μB": 0, "structure_in_HSE06": {"point_group_within_0.04_Å": "m", "in_words": "One Be has 3 As at 2.21 Å, and lies 0.53 Å from a site of Ga, which in the perfect crystal has 4 neighbours at a mean 2.46 Å. A site of As, which in the perfect crystal has 4 neighbours at a mean 2.46 Å, is empty, with 2 Ga at 2.02 Å, 1 Ga at 2.87 Å and 1 Be at 2.99 Å from its middle. The host's other largest moves are Ga by 0.54 Å, Ga by 0.53 Å and Ga by 0.41 Å.", "nearest_atoms_Å": ["Be 0.86 0.86 0.86", "Ga 0.17 -2.24 -1.91", "Ga -1.91 -2.24 0.17", "As 1.91 1.92 -0.77", "As -0.77 1.92 1.91", "As 1.91 -0.78 1.91", "Ga -2.52 0.79 -2.52"]}, "Bader_charges_and_volumes_in_HSE06": "Be +1.56 e and 3.6 Å³", "elastic_dipole_eV": {"HSE06": [-10.1, -5.3, -10.1, 1.0, 6.5, 1.0], "DD-r²SCAN": [-10.2, -5.4, -10.2, 1.0, 6.4, 1.0], "r²SCAN": [-10.0, -5.5, -10.0, 1.0, 6.2, 1.0]}, "relaxation_volume_Å3": {"HSE06": -18.9, "DD-r²SCAN": -18.4, "r²SCAN": -18.8}, "slopes_of_the_formation_energy": {"meV_per_%_of_biaxial_strain": {"(0 0 1), (1 0 0)": {"HSE06": 68, "DD-r²SCAN": 69, "r²SCAN": 70}, "(0 1 0)": {"HSE06": 157, "DD-r²SCAN": 157, "r²SCAN": 152}}, "meV_per_%_of_strain_under_uniaxial_stress": {"[1 1 0], [0 1 1]": {"HSE06": 23, "DD-r²SCAN": 24, "r²SCAN": 24}, "[1 -1 0], [0 1 -1]": {"HSE06": 44, "DD-r²SCAN": 44, "r²SCAN": 45}, "[1 0 -1]": {"HSE06": 143, "DD-r²SCAN": 142, "r²SCAN": 137}, "[1 0 1]": {"HSE06": 10, "DD-r²SCAN": 12, "r²SCAN": 12}}}}], "levels": [{"transition": "(+2/0)", "above_the_valence_band_eV": {"HSE06": 0.36, "DD-r²SCAN": 0.26, "r²SCAN": 0.06}, "growth_of_its_distance_from_the_valence_band_meV_per_GPa": {"HSE06": -94, "DD-r²SCAN": -90, "r²SCAN": -92}, "growth_of_its_distance_from_the_conduction_band_meV_per_GPa": {"HSE06": 211, "DD-r²SCAN": 204, "r²SCAN": 203}}], "agreement_of_the_methods": "Each of the defect's volumes and slopes has 3 methods. Of the 14 that aren't close to zero, they agree on every sign, and their range is a median 4% of the largest size. They agree on the order of the charges' volumes.", "series_in_HSE06": {"hydrostatic_pressure": {"volume_change_%": [-1.5, 0.0, 1.5], "pressure_GPa": [1.12, 0.0, -1.04], "band_gap_eV": [1.413, 1.285, 1.158], "charge_+2": {"change_in_formation_energy_meV": [70, 0, -76], "the_same_at_the_conduction_band_meV": [327, 0, -329], "mean_distance_from_Be_to_its_3_nearest_As_Å": [2.196, 2.208, 2.221], "mean_distance_from_an_empty_site_of_As_to_its_neighbours_Å": [2.985, 3.016, 3.046]}, "charge_0": {"change_in_formation_energy_meV": [-137, 0, 118], "mean_distance_from_Be_to_its_3_nearest_As_Å": [2.2, 2.211, 2.223], "mean_distance_from_an_empty_site_of_As_to_its_neighbours_Å": [2.437, 2.475, 2.511]}, "(+2/0)_above_the_valence_band_eV": [0.255, 0.358, 0.455]}, "biaxial_strain_on_(0 0 1)_unless_another_is_named": {"strain_%": [-2.0, -1.0, 0.0, 1.0, 2.0], "stress_GPa": [-2.67, -1.29, 0.0, 1.2, 2.32], "volume_change_per_unit_strain": 1.15, "band_gap_eV": [1.392, 1.342, 1.285, 1.114, 0.947], "rise_of_the_valence_top_beyond_its_mean_slope_meV": [82, 39, 0, 72, 141], "what_spin–orbit_coupling_would_add_to_that_rise_meV": [1, 1, 0, -29, -48], "charge_+2": {"change_in_formation_energy_meV": [228, 122, 0, 76, 125], "the_same_at_the_conduction_band_meV": [443, 237, 0, -265, -550], "mean_distance_from_Be_to_its_3_nearest_As_Å": [2.19, 2.199, 2.208, 2.218, 2.228], "mean_distance_from_an_empty_site_of_As_to_its_neighbours_Å": [2.969, 2.992, 3.016, 3.039, 3.062]}, "charge_0": {"plane": ["(0 1 0)", "(0 1 0)", null, "(0 0 1)", "(0 0 1)"], "change_in_formation_energy_meV": [-371, -171, 0, 57, 93], "mean_distance_from_Be_to_its_3_nearest_As_Å": [2.193, 2.202, 2.211, 2.22, 2.23], "mean_distance_from_an_empty_site_of_As_to_its_neighbours_Å": [2.441, 2.457, 2.475, 2.507, 2.538]}, "(+2/0)_above_the_valence_band_eV": [0.058, 0.211, 0.358, 0.349, 0.342]}, "uniaxial_stress_along_[1 1 0]_unless_another_is_named": {"strain_%": [-1.0, 0.0, 1.0], "stress_GPa": [-1.25, 0.0, 1.19], "volume_change_per_unit_strain": 0.56, "band_gap_eV": [1.27, 1.285, 1.2], "rise_of_the_valence_top_beyond_its_mean_slope_meV": [59, 0, 34], "what_spin–orbit_coupling_would_add_to_that_rise_meV": [-24, 0, -7], "charge_+2": {"direction": ["[1 -1 0]", null, "[1 1 0]"], "change_in_formation_energy_meV": [136, 0, 30], "the_same_at_the_conduction_band_meV": [107, 0, -139], "mean_distance_from_Be_to_its_3_nearest_As_Å": [2.201, 2.208, 2.211], "mean_distance_from_an_empty_site_of_As_to_its_neighbours_Å": [3.004, 3.016, 3.028]}, "charge_0": {"direction": ["[1 0 -1]", null, "[1 0 1]"], "change_in_formation_energy_meV": [-149, 0, 4], "mean_distance_from_Be_to_its_3_nearest_As_Å": [2.205, 2.211, 2.213], "mean_distance_from_an_empty_site_of_As_to_its_neighbours_Å": [2.475, 2.475, 2.491]}, "(+2/0)_above_the_valence_band_eV": [0.216, 0.358, 0.345]}}, "run_times": ["r²SCAN relaxation and search for lower states of the perfect supercell, in the DFT code (256 atoms): 281 s on 32 vCPUs (AMD EPYC).", "r²SCAN relaxation, in the DFT code, 5 runs (255 atoms): 337 to 961 s each on 16 vCPUs (AMD EPYC 9755, Intel Xeon 6975P-C).", "HSE06 relaxation and search for lower states of the perfect supercell, in the DFT code (256 atoms): 90 s on one H200.", "HSE06 relaxation and search for lower states, in the DFT code, 2 runs (255 atoms): 100 to 103 s each on one H100.", "HSE06 relaxations and searches for lower states under strain of the perfect supercell, in the DFT code, 7 runs (256 atoms): 164 to 315 s each on one H200.", "HSE06 relaxations and searches for lower states under strain, in the DFT code, 2 runs (255 atoms): 728 to 730 s each on one H100.", "DD-r²SCAN relaxation and search for lower states of the perfect supercell, in the DFT code (256 atoms): 122 s on one H200.", "DD-r²SCAN relaxation and search for lower states, in the DFT code, 2 runs (255 atoms): 131 to 142 s each on one H100.", "r²SCAN relaxation and search for lower states, in the DFT code, 2 runs (255 atoms): 555 to 569 s each on 32 vCPUs (AMD EPYC 9755, Intel Xeon 6975P-C)."]}